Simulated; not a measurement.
{"formula": "NbAt2Cl2", "space_group": "Immm", "property": "Bader charges", "method": {"name": "r²SCAN+rVV10, with Bader's analysis of the density", "program": "our DFT code", "known_error": "In our tests on over 100 crystals, our DFT code's and VASP's mean charges of an element differed by 0.01 e in the median, and by about 0.3 e at most, in perchlorates, where our DFT code's match a calculation with all the electrons."}, "notes": ["Sites are numbered by element in the order of the structure's list, and are given only where an element's atoms differ by 0.05 e or more.", "A Bader charge is not an oxidation state: in a salt it's usually smaller, and in an alloy it also counts how the atoms share the space.", "Our own script averages the atoms' charges, and gives any maximum of the density on a bond between two like atoms of a non-metal or metalloid to those atoms.", "The values leave out spin–orbit coupling.", "The remaining notes are on the crystal's structure and ground state.", "Nearly all the compounds of At from which the hull is built are copies of like elements' compounds, so a missing competing phase is likelier than usual.", "Spin–orbit coupling, left out unless a result names it, is strong in At. In our r²SCAN tests it raised four astatides' formation energies by 0.2 eV per At atom, lowered KAtF₄'s by as much, and narrowed the astatides' gaps by up to 0.9 eV.", "The ground state's two gaps alone don't show whether spin–orbit coupling has inverted the bands.", "With spin–orbit coupling a gap in r²SCAN+rVV10 is usually too narrow, unless the bands are inverted, so it needn't be nearer the real one than the gap without."], "caution": "The crystal's structure or ground state is in some doubt; see the notes after the results.", "values": {"mean_charges_e": {"Nb": 1.66, "At": -0.23, "Cl": -0.59}, "charges_of_unlike_sites_e": {"At1": -0.18, "At2": -0.29}, "mean_basin_volumes_Å3": {"Nb": 14.5, "At": 41.6, "Cl": 29.2}}, "structure": {"cell": {"a": 7.731, "b": 8.226, "c": 9.825}, "sites": [["Nb", "4e", 0.2059, 0, 0], ["At", "4i", 0, 0, 0.2395], ["At", "4j", 0.5, 0, 0.201], ["Cl", "8n", 0.2276, 0.2832, 0]], "relaxed_in": "r²SCAN+rVV10", "starting_structure": "a guess, made by putting other elements into another crystal's structure, with its cell estimated from like compounds, by learned potentials and a fit to DFT's volumes"}, "ground_state": {"method": "r²SCAN+rVV10", "program": "our DFT code", "energy_above_hull_meV_per_atom": 0, "magnetic_order": "none"}, "notes_on_the_results": {"notes": ["The remaining notes are on the crystal's structure and ground state.", "At its size, the gap in r²SCAN+rVV10 is typically 20 to 40% too narrow, by our tests, and can be under half the real one."]}, "run_times": {"this_property": ["Our DFT code, r²SCAN+rVV10 single point with Bader charges (10 atoms, 5×5×5 k-mesh): 46 s on 4 vCPUs (Intel Xeon)."]}}